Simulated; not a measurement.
{"material": "Fm-3m CrN(100) on C2/m Al₂O₃(100)", "family": "junctions of semiconductors and insulators", "design": {"substrate": "Al2O3 C2/m", "film": "CrN", "fit": 1}, "method": "One abrupt interface between two stoichiometric slabs in vacuum, at 0 K, with the film strained to the substrate. Indices are on the axes of each space group's standard setting. Each crystal was relaxed beforehand in r²SCAN+rVV10 in VASP. The learned potential PET-MAD ranked its faces and endings, and with D3 chose the arrangement, and but for magnetic metals and some other magnets set the film's thinning and inner displacements and each slab's far face, which DFT holds as they are. r²SCAN+rVV10 in our DFT code (PAW, 480 eV, dipole correction) relaxed up to 6 Å on each side of the interface, and the same atoms of each slab alone, for up to three pairs of endings. The values are those of the pair with the highest work of separation less the cost of its two cuts, which is the potential's less what the bare slabs gain in DFT. Band edges are those of the unstrained bulk crystals in HSE06, plus any spin–orbit shift from r²SCAN in VASP, lined up by the atoms' potentials in each slab's middle, and followed to the interface along any field there.", "check_against_measurements": {"summary": "The valence offsets were compared with published measurements on 103 pairs, whatever face was measured, and the conduction offsets on 40, many of them derived from measured gaps. They were 0.91 and 0.93 eV off (root mean square). Half of the valence offsets were within 0.38 eV, but 19 missed by over 1 eV, and the worst by 3.9 eV. Sorted afterwards, those with a face that is said to be made neutral by a partly filled plane, or with a warning of a field, did no better than predicting no change, and those with a gap of over 6 eV were about 1.2 eV off. The work and the dipole are unchecked. About a fifth of the library was added after this comparison: most of its magnets, ordered alloys and semimetals, every crystal of over 24 atoms, and those with Pr, Nd or a noble gas.", "properties": {"valence offset": {"bar": "missed, with a mean error in a change of 0.92 eV, against a bar of 0.35 and 1.76 for predicting no change", "least_change_taken_as_resolved": "0.95 eV"}, "conduction offset": {"bar": "missed, with a mean error in a change of 0.70 eV, against a bar of 0.35 and 1.42 for predicting no change", "least_change_taken_as_resolved": "0.95 eV"}}}, "known_limit": "Our DFT code often warns that a k-mesh, which is shifted off Γ, lacks the crystal's symmetry. For 107 bulk crystals with that warning, the HSE06 gaps were within 0.1 eV of VASP's. Its effect on the slabs is untested.", "warnings": ["Real CrN has another antiferromagnetic order than this one.", "HSE06 can miss a magnet's gap by over 1 eV. It makes those of iron(III)'s and chromium(III)'s oxides too wide, and those of manganese(II)'s compounds too narrow.", "Nothing tests how far the two crystals would react in time, or whether this interface could be grown. Other faces, endings or oxygen contents can give very different values."], "caution": "Some of these results are doubtful; see the notes after them.", "substrate": {"formula": "Al2O3", "space_group": "C2/m", "lattice_lengths_A": [11.754, 2.903, 5.61], "face": "(100)", "cells_in_the_ending": 1, "outer_planes_before_relaxing": "AlO₂, Al at 0.9 Å, O₂ at 2.0 Å", "on_the_relaxed_bare_face": "each element's outermost atom lies at a depth of 0.0 Å for O and 0.3 Å for Al", "hse06_gap_eV": 6.64, "r2scan_rvv10_gap_without_spin_orbit_coupling_eV": 5.57, "spin_orbit_coupling_included": false, "bare_ionisation_energy_eV": 7.94, "bare_electron_affinity_eV": 1.3}, "film": {"formula": "CrN", "space_group": "Fm-3m", "lattice_lengths_A": [4.15, 4.15, 4.15], "face": "(100)", "cells_in_the_ending": 1, "outer_planes_before_relaxing": "Cr₂N₂, Cr₂N₂ at 2.1 Å", "on_the_relaxed_bare_face": "each element's outermost atom lies at a depth of 0.0 Å for N and 0.1 Å for Cr", "space_group_note": "The group is that without the spins. The cell was relaxed in a magnetic order of lower symmetry.", "note": "The lattice lengths are the unstrained crystal's, and the bare levels the strained film's.", "hse06_gap_eV": 1.62, "r2scan_rvv10_gap_without_spin_orbit_coupling_eV": 0.29, "spin_orbit_coupling_included": false, "bare_ionisation_energy_eV": 4.81, "bare_electron_affinity_eV": 3.2}, "fit": "1 cell of CrN(100) on 1 of Al₂O₃(100), with [011] along [010], in 16.3 Å² and 84 atoms; the film is strained by −2.7% and −2.8% in the plane and +3.0% along its normal", "values": {"valence_offset_eV": 3.51, "conduction_offset_eV": -1.51, "work_of_separation_J_per_m2": 2.55, "shortest_distance_across_A": 2.0, "interface_dipole_eV": 0.38, "alignment": "straddling (type I), with the lower conduction edge in CrN and the higher valence edge in CrN"}, "standard_errors": {}, "definitions": {"valence_offset_eV": "The film's valence edge less the substrate's.", "conduction_offset_eV": "The film's conduction edge less the substrate's.", "work_of_separation_J_per_m2": "The energy to part the interface into two relaxed slabs, with the film still strained.", "shortest_distance_across_A": "The shortest distance between an atom of the substrate and one of the film.", "interface_dipole_eV": "How far joining raises the film's levels against the substrate's, from where a common vacuum level puts them."}, "search": ["the learned potential PET-MAD, with D3's dispersion, relaxed 32 placings, and has a work of separation of 2.62 J/m² for this one", "Al₂O₃ ends, before relaxing and in one cell of its face, in AlO₂, Al at 0.9 Å, O₂ at 2.0 Å", "CrN ends, before relaxing and in one cell of its face, in Cr₂N₂, Cr₂N₂ at 2.1 Å", "the potential has no spin, and was given Al in place of Cr", "in the search, magnetic CrN kept its bulk's structure throughout"], "other_endings": [], "bonding": "shortest distance across 2.00 Å (N–Al, the film's atom first); contacts within 1.17 times their covalent radii and 0.7 Å of both atoms' shortest: N–Al 6.1 per nm² at 2.00 Å, Cr–O 12.3 per nm² at 2.09–2.10 Å", "magnetism": ["bulk CrN is antiferromagnetic, with 2.8 µB on Cr, which came lowest from 3 collinear starts in VASP's r²SCAN before it was relaxed, by 23 meV for each magnetic atom; longer and non-collinear orders weren't tried, and the real crystal's may differ", "in our DFT code's spheres, which differ from VASP's, its magnetic atoms nearest the interface have 2.2 to 2.3 µB on Cr, against 2.2 µB on Cr at the bare face; inside the slab they have 2.3 µB on Cr", "CrN's cells are counted as magnetic ones, and its slab's moments needn't cancel", "with spins started as in the bulk, the joined cell has 0.0 µB, and its parts 0.0"], "moments_of_the_structures_atoms_bohr_magnetons": [0.0, -0.0, -0.0, -0.0, 0.0, -0.0, 0.0, 0.0, -0.0, -0.0, 0.0, -0.0, -0.0, -0.0, -0.0, 0.0, -0.0, 0.0, 0.0, 0.0, -0.0, -0.0, 0.0, 0.0, 0.0, 0.0, 0.0, -0.0, 0.0, -0.0, -0.0, 0.0, 0.0, -0.0, 0.0, 0.0, 0.0, -0.0, 0.01, -0.0, 2.33, -0.01, -2.33, 0.01, 2.28, 0.04, -2.28, -0.04, 2.29, -0.0, -2.29, 0.0, 2.29, -0.0, -2.3, 0.0, 2.3, 0.0, -2.3, -0.0, 2.3, 0.0, -2.3, -0.0, 2.3, 0.0, -2.3, -0.0, 2.28, 0.0, -2.29, -0.0, 2.28, -0.01, -2.28, -0.0, 2.27, -0.01, -2.25, 0.0, 2.23, 0.01, -2.26, 0.0], "structure": {"cell_A": [[2.903, 0.0, 0.0], [0.0, 5.61, 0.0], [0.0, 0.0, 57.6]], "symbols": "O O Al Al O O Al Al O O O O Al Al O O Al Al O O O O Al Al O O Al Al O O O O Al Al O O Al Al O O Cr N Cr N Cr N Cr N Cr N Cr N Cr N Cr N Cr N Cr N Cr N Cr N Cr N Cr N Cr N Cr N Cr N Cr N Cr N Cr N Cr N Cr N", "substrate_atoms": 40, "positions_from_the_learned_potential_A": [[1.45, 1.14, 6.67], [1.45, 4.31, 6.7], [0.0, 5.53, 6.93], [1.45, 2.72, 7.51], [0.0, 2.7, 8.52], [0.0, 5.56, 8.75], [1.45, 5.52, 9.71], [0.0, 2.8, 10.41], [1.45, 3.97, 10.5], [1.45, 1.45, 10.6], [0.0, 2.64, 12.35], [2.9, 0.11, 12.48], [1.45, 1.28, 12.52], [0.0, 4.16, 13.29], [1.45, 4.11, 14.27], [1.45, 1.41, 14.38], [0.0, 1.36, 15.36], [1.45, 4.23, 16.13], [0.0, 5.41, 16.17], [2.9, 2.88, 16.3], [1.45, 4.06, 18.05], [1.45, 1.53, 18.18], [0.0, 2.71, 18.22], [1.45, 5.59, 18.99], [0.0, 5.54, 19.97], [0.0, 2.83, 20.08], [1.45, 2.78, 21.06], [0.0, 0.05, 21.83], [1.45, 1.23, 21.87], [1.45, 4.31, 22.0], [0.0, 5.48, 23.77], [0.0, 2.96, 23.88], [1.45, 4.13, 23.91], [0.0, 1.4, 24.68], [1.45, 1.38, 25.67], [1.45, 4.23, 25.8], [2.9, 4.21, 26.77], [1.45, 1.4, 27.54], [0.0, 2.65, 27.61], [0.0, 0.15, 27.63], [0.0, 3.81, 50.93], [1.45, 2.41, 50.93], [0.0, 1.01, 50.93], [1.45, 5.21, 50.93], [1.45, 2.31, 48.8], [0.0, 0.91, 48.8], [1.45, 5.11, 48.8], [0.0, 3.71, 48.8], [0.0, 0.8, 46.66], [1.45, 5.01, 46.66], [0.0, 3.61, 46.66], [1.45, 2.21, 46.66], [1.45, 4.91, 44.53], [0.0, 3.51, 44.53], [1.45, 2.1, 44.53], [0.0, 0.7, 44.53], [0.0, 3.41, 42.39], [1.45, 2.0, 42.39], [0.0, 0.6, 42.39], [1.45, 4.81, 42.39], [1.45, 1.9, 40.26], [0.0, 0.5, 40.26], [1.45, 4.71, 40.26], [0.0, 3.3, 40.26], [0.0, 0.4, 38.12], [1.45, 4.6, 38.12], [0.0, 3.2, 38.12], [1.45, 1.8, 38.12], [1.45, 4.5, 35.99], [0.0, 3.1, 35.99], [1.45, 1.7, 35.99], [0.0, 0.3, 35.99], [0.0, 3.0, 33.85], [1.45, 1.6, 33.85], [0.0, 0.19, 33.85], [1.45, 4.4, 33.85], [1.45, 1.5, 31.72], [0.0, 0.09, 31.72], [1.45, 4.3, 31.72], [0.0, 2.9, 31.72], [0.0, 5.6, 29.58], [1.45, 4.2, 29.58], [0.0, 2.8, 29.58], [1.45, 1.39, 29.58]], "relaxed_positions_A": [[1.45, 1.14, 6.67], [1.45, 4.31, 6.7], [0.0, 5.53, 6.93], [1.45, 2.72, 7.51], [0.0, 2.7, 8.52], [0.0, 5.56, 8.75], [1.45, 5.52, 9.71], [0.0, 2.8, 10.41], [1.45, 3.97, 10.5], [1.45, 1.45, 10.6], [0.0, 2.64, 12.35], [2.9, 0.11, 12.48], [1.45, 1.28, 12.52], [0.0, 4.16, 13.29], [1.45, 4.11, 14.27], [1.45, 1.41, 14.38], [0.0, 1.36, 15.36], [1.45, 4.23, 16.13], [0.0, 5.41, 16.17], [2.9, 2.88, 16.3], [1.45, 4.06, 18.05], [1.45, 1.53, 18.18], [0.0, 2.71, 18.22], [1.45, 5.59, 18.99], [0.0, 5.54, 19.97], [0.0, 2.83, 20.08], [1.45, 2.78, 21.06], [0.0, 0.05, 21.83], [1.45, 1.23, 21.87], [1.45, 4.31, 22.0], [0.0, 5.48, 23.77], [0.0, 2.95, 23.88], [1.45, 4.12, 23.92], [0.0, 1.4, 24.71], [1.45, 1.37, 25.7], [1.45, 4.23, 25.78], [2.9, 4.21, 26.75], [1.45, 1.39, 27.59], [0.0, 2.67, 27.63], [0.0, 0.12, 27.65], [0.0, 3.85, 50.88], [1.45, 2.45, 50.88], [0.0, 1.05, 50.88], [1.45, 5.25, 50.88], [1.45, 2.35, 48.74], [0.0, 0.94, 48.74], [1.45, 5.15, 48.74], [0.0, 3.75, 48.74], [0.0, 0.84, 46.61], [1.45, 5.05, 46.61], [0.0, 3.65, 46.61], [1.45, 2.25, 46.61], [1.45, 4.95, 44.47], [0.0, 3.55, 44.47], [1.45, 2.14, 44.47], [0.0, 0.74, 44.47], [0.0, 3.45, 42.34], [1.45, 2.04, 42.34], [0.0, 0.64, 42.34], [1.45, 4.85, 42.34], [1.45, 1.94, 40.2], [0.0, 0.54, 40.2], [1.45, 4.75, 40.2], [0.0, 3.34, 40.2], [0.0, 0.44, 38.07], [1.45, 4.64, 38.07], [0.0, 3.24, 38.07], [1.45, 1.84, 38.07], [1.45, 4.54, 35.93], [0.0, 3.14, 35.93], [1.45, 1.74, 35.93], [0.0, 0.34, 35.93], [0.0, 3.03, 33.85], [1.45, 1.63, 33.83], [0.0, 0.22, 33.86], [1.45, 4.43, 33.88], [1.45, 1.51, 31.75], [0.0, 0.12, 31.76], [1.45, 4.32, 31.77], [0.0, 2.92, 31.76], [0.0, 5.54, 29.73], [1.45, 4.2, 29.75], [0.0, 2.83, 29.72], [1.45, 1.4, 29.59]], "largest_force_eV_per_A": 0.022}, "notes_on_the_results": {"warnings": ["Alone, the slab of CrN has states deep in its gap, as a face that isn't fully reconstructed does. Its bare levels, the dipole and the work may therefore be far from a real surface's, and so may the line-up where the crystals hardly bond.", "The joined cell has next to no gap in r²SCAN, so the offsets depend on how the states there are filled."]}, "run_times": ["structure search with the learned potential PET-MAD and D3 (84 atoms): 226 s on 16 vCPUs (AMD EPYC).", "r²SCAN+rVV10 potentials and edges of a bulk crystal in our DFT code, 2 runs (4 to 10 atoms): 5 s each on 16 vCPUs (AMD EPYC, Intel Xeon).", "HSE06 band edges of a bulk crystal in our DFT code, 2 runs (4 to 10 atoms): 26 to 27 s each on 16 vCPUs (Intel Xeon).", "r²SCAN+rVV10 relaxation of a slab in our DFT code, 3 runs (40 to 84 atoms): 116 to 1,752 s each on 16 vCPUs (AMD EPYC, Intel Xeon).", "r²SCAN+rVV10 single point of a slab in our DFT code, 3 runs (40 to 84 atoms): 24 to 189 s each on 16 vCPUs (AMD EPYC, Intel Xeon)."]}